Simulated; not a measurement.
{"material": "P-3m1 CaMg₂Sb₂(0001) on I-42d ZnGeP₂(110)", "family": "junctions of semiconductors and insulators", "design": {"substrate": "ZnGeP2", "film": "CaMg2Sb2", "fit": 1}, "method": "One abrupt interface between two stoichiometric slabs in vacuum, at 0 K, with the film strained to the substrate. Indices are on the axes of each space group's standard setting. Each crystal was relaxed beforehand in r²SCAN+rVV10 in VASP. The learned potential PET-MAD ranked its faces and endings, and with D3 chose the arrangement, and but for magnetic metals and some other magnets set the film's thinning and inner displacements and each slab's far face, which DFT holds as they are. r²SCAN+rVV10 in our DFT code (PAW, 480 eV, dipole correction) relaxed up to 6 Å on each side of the interface, and the same atoms of each slab alone, for up to three pairs of endings. The values are those of the pair with the highest work of separation less the cost of its two cuts, which is the potential's less what the bare slabs gain in DFT. Band edges are those of the unstrained bulk crystals in HSE06, plus any spin–orbit shift from r²SCAN in VASP, lined up by the atoms' potentials in each slab's middle, and followed to the interface along any field there.", "check_against_measurements": {"summary": "The valence offsets were compared with published measurements on 103 pairs, whatever face was measured, and the conduction offsets on 40, many of them derived from measured gaps. They were 0.91 and 0.93 eV off (root mean square). Half of the valence offsets were within 0.38 eV, but 19 missed by over 1 eV, and the worst by 3.9 eV. Sorted afterwards, those with a face that is said to be made neutral by a partly filled plane, or with a warning of a field, did no better than predicting no change, and those with a gap of over 6 eV were about 1.2 eV off. The work and the dipole are unchecked. About a fifth of the library was added after this comparison: most of its magnets, ordered alloys and semimetals, every crystal of over 24 atoms, and those with Pr, Nd or a noble gas.", "properties": {"valence offset": {"bar": "missed, with a mean error in a change of 0.92 eV, against a bar of 0.35 and 1.76 for predicting no change", "least_change_taken_as_resolved": "0.95 eV"}, "conduction offset": {"bar": "missed, with a mean error in a change of 0.70 eV, against a bar of 0.35 and 1.42 for predicting no change", "least_change_taken_as_resolved": "0.95 eV"}}}, "known_limit": "Our DFT code often warns that a k-mesh, which is shifted off Γ, lacks the crystal's symmetry. For 107 bulk crystals with that warning, the HSE06 gaps were within 0.1 eV of VASP's. Its effect on the slabs is untested.", "warnings": ["Nothing tests how far the two crystals would react in time, or whether this interface could be grown. Other faces, endings or oxygen contents can give very different values."], "caution": "Some of these results are doubtful; see the notes after them.", "substrate": {"formula": "ZnGeP2", "space_group": "I-42d", "lattice_lengths_A": [5.432, 5.432, 10.681], "face": "(110)", "cells_in_the_ending": 1, "outer_planes_before_relaxing": "ZnGeP₂, ZnGeP₂ at 1.9 Å", "on_the_relaxed_bare_face": "each element's outermost atom lies at a depth of 0.0 Å for P, 0.7 Å for Zn and 0.7 Å for Ge", "hse06_gap_eV": 1.87, "r2scan_rvv10_gap_without_spin_orbit_coupling_eV": 1.39, "spin_orbit_coupling_included": true, "bare_ionisation_energy_eV": 5.69, "bare_electron_affinity_eV": 3.83}, "film": {"formula": "CaMg2Sb2", "space_group": "P-3m1", "lattice_lengths_A": [4.652, 4.652, 7.538], "face": "(0001)", "cells_in_the_ending": 1, "outer_planes_before_relaxing": "Mg, Sb at 0.9 Å, Ca at 2.8 Å", "on_the_relaxed_bare_face": "each element's outermost atom lies at a depth of 0.0 Å for Mg, 0.7 Å for Sb and 2.7 Å for Ca", "note": "The lattice lengths are the unstrained crystal's, and the bare levels the strained film's.", "hse06_gap_eV": 1.17, "r2scan_rvv10_gap_without_spin_orbit_coupling_eV": 1.15, "spin_orbit_coupling_included": true, "bare_ionisation_energy_eV": 3.43, "bare_electron_affinity_eV": 2.25}, "fit": "7 cells of CaMg₂Sb₂(0001) on 3 of ZnGeP₂(110), with [1-100] along [1-10], in 123.1 Å² and 249 atoms; the film is strained by −1.6% and −4.7% in the plane and +2.0% along its normal", "values": {"valence_offset_eV": 0.44, "conduction_offset_eV": -0.25, "work_of_separation_J_per_m2": 0.86, "shortest_distance_across_A": 2.44, "interface_dipole_eV": -1.83, "alignment": "straddling (type I), with the lower conduction edge in CaMg₂Sb₂ and the higher valence edge in CaMg₂Sb₂"}, "standard_errors": {}, "definitions": {"valence_offset_eV": "The film's valence edge less the substrate's.", "conduction_offset_eV": "The film's conduction edge less the substrate's.", "work_of_separation_J_per_m2": "The energy to part the interface into two relaxed slabs, with the film still strained.", "shortest_distance_across_A": "The shortest distance between an atom of the substrate and one of the film.", "interface_dipole_eV": "How far joining raises the film's levels against the substrate's, from where a common vacuum level puts them."}, "search": ["the learned potential PET-MAD, with D3's dispersion, relaxed 32 placings, and has a work of separation of 0.98 J/m² for this one", "ZnGeP₂ ends, before relaxing and in one cell of its face, in ZnGeP₂, ZnGeP₂ at 1.9 Å", "CaMg₂Sb₂ ends, before relaxing and in one cell of its face, in Mg, Sb at 0.9 Å, Ca at 2.8 Å"], "other_endings": [], "bonding": "shortest distance across 2.44 Å (Mg–P, the film's atom first); contacts within 1.17 times their covalent radii and 0.7 Å of both atoms' shortest: Mg–P 4.9 per nm² at 2.44–2.69 Å, Mg–Ge 0.8 per nm² at 2.72 Å, Sb–Ge 1.6 per nm² at 2.81 Å", "structure": {"cell_A": [[4.486, 6.237, 0.0], [-15.25, 6.237, 0.0], [0.0, 0.0, 60.48]], "symbols": "P Zn Ge P P Zn Ge P P Zn Ge P P Zn Ge P P Zn Ge P P Zn Ge P P Zn Ge P P Zn Ge P P Zn Ge P P Zn Ge P P Zn Ge P P Zn Ge P P Zn Ge P P Zn Ge P P Zn Ge P P Zn Ge P P Zn Ge P P Zn Ge P P Zn Ge P P Zn Ge P P Zn Ge P P Zn Ge P P Zn Ge P P Zn Ge P P Zn Ge P P Zn Ge P P Zn Ge P P Zn Ge P P Zn Ge P P Zn Ge P P Zn Ge P P Zn Ge P P Zn Ge P P Zn Ge P P Zn Ge P P Zn Ge P Mg Sb Ca Sb Mg Mg Sb Ca Sb Mg Mg Sb Ca Sb Mg Mg Sb Ca Sb Mg Mg Sb Ca Sb Mg Mg Sb Ca Sb Mg Mg Sb Ca Sb Mg Mg Sb Ca Sb Mg Mg Sb Ca Sb Mg Mg Sb Ca Sb Mg Mg Sb Ca Sb Mg Mg Sb Ca Sb Mg Mg Sb Ca Sb Mg Mg Sb Ca Sb Mg Mg Sb Ca Sb Mg Mg Sb Ca Sb Mg Mg Sb Ca Sb Mg Mg Sb Ca Sb Mg Mg Sb Ca Sb Mg Mg Sb Ca Sb Mg Mg Sb Ca Sb Mg", "substrate_atoms": 144, "positions_from_the_learned_potential_A": [[-5.49, 8.64, 7.93], [-10.05, 9.51, 8.63], [-5.65, 6.55, 8.65], [-9.78, 11.82, 8.17], [-10.89, 5.44, 10.16], [-6.38, 9.32, 10.06], [-8.7, 6.24, 10.16], [-8.63, 8.58, 10.22], [-9.71, 11.7, 12.09], [-5.4, 6.23, 12.12], [-9.72, 9.37, 12.11], [-5.34, 8.59, 12.1], [-8.62, 8.59, 14.01], [-8.67, 6.24, 14.02], [-6.43, 9.36, 14.02], [-10.89, 5.44, 14.04], [-5.35, 8.56, 15.93], [-9.72, 9.36, 15.95], [-5.38, 6.24, 15.95], [-9.67, 11.71, 15.96], [-10.87, 5.47, 17.85], [-6.43, 9.36, 17.87], [-8.67, 6.24, 17.87], [-8.64, 8.56, 17.88], [-9.69, 11.68, 19.77], [-5.38, 6.24, 19.79], [-9.72, 9.36, 19.79], [-5.34, 8.59, 19.8], [-8.62, 8.59, 21.69], [-8.67, 6.24, 21.71], [-6.43, 9.36, 21.71], [-10.89, 5.44, 21.72], [-5.35, 8.56, 23.61], [-9.72, 9.36, 23.63], [-5.38, 6.24, 23.63], [-9.67, 11.71, 23.64], [-10.86, 5.47, 25.51], [-6.44, 9.36, 25.53], [-8.65, 6.24, 25.58], [-8.65, 8.56, 25.53], [-9.68, 11.65, 27.45], [-11.94, 6.21, 27.47], [-9.72, 9.32, 27.45], [-5.39, 8.59, 27.45], [-8.7, 8.73, 29.42], [-8.85, 6.34, 29.4], [-6.36, 9.31, 29.47], [-10.96, 5.36, 29.35], [-12.07, 8.64, 7.93], [-1.38, 3.27, 8.63], [-12.23, 6.55, 8.65], [-1.11, 5.59, 8.17], [2.27, 5.44, 10.16], [-12.96, 9.32, 10.06], [4.45, 6.24, 10.16], [0.05, 2.34, 10.22], [-1.04, 5.46, 12.09], [-11.98, 6.23, 12.12], [-1.04, 3.13, 12.11], [-11.92, 8.59, 12.1], [0.05, 2.35, 14.01], [-15.25, 6.24, 14.02], [2.24, 3.12, 14.02], [2.27, 5.44, 14.04], [-11.93, 8.56, 15.93], [-1.05, 3.12, 15.95], [-11.96, 6.24, 15.95], [-1.0, 5.47, 15.96], [2.29, 5.47, 17.85], [-13.01, 9.36, 17.87], [-15.25, 6.24, 17.87], [0.03, 2.33, 17.88], [-1.02, 5.44, 19.77], [-11.96, 6.24, 19.79], [-1.05, 3.12, 19.79], [-11.91, 8.59, 19.8], [0.05, 2.35, 21.69], [0.0, 0.0, 21.71], [-13.01, 9.36, 21.71], [2.27, 5.44, 21.72], [-11.93, 8.56, 23.61], [-1.05, 3.12, 23.63], [-11.96, 6.24, 23.63], [-1.0, 5.47, 23.64], [2.29, 5.46, 25.51], [-13.01, 9.34, 25.58], [-10.76, 12.47, 25.56], [0.01, 2.32, 25.55], [-1.0, 5.45, 27.39], [1.23, 6.2, 27.45], [-1.08, 3.12, 27.46], [-11.9, 8.54, 27.5], [0.08, 2.34, 29.29], [4.22, 6.28, 29.17], [-12.95, 9.35, 29.43], [2.12, 5.4, 29.41], [-3.4, 2.4, 7.93], [-7.96, 3.27, 8.63], [0.93, 6.55, 8.65], [-7.69, 5.59, 8.17], [-4.31, 5.44, 10.16], [-4.29, 3.08, 10.06], [-2.12, 6.24, 10.16], [-2.05, 8.58, 10.22], [-7.62, 5.46, 12.09], [1.18, 6.23, 12.12], [-7.62, 3.13, 12.11], [-3.25, 2.36, 12.1], [-2.05, 8.59, 14.01], [-2.09, 6.24, 14.02], [-4.34, 3.12, 14.02], [-4.31, 5.44, 14.04], [-3.26, 2.33, 15.93], [-3.14, 9.36, 15.95], [1.2, 6.24, 15.95], [-7.58, 5.47, 15.96], [-4.29, 5.47, 17.85], [-4.34, 3.12, 17.87], [-2.09, 6.24, 17.87], [-2.06, 8.56, 17.88], [-7.6, 5.44, 19.77], [1.2, 6.24, 19.79], [-3.14, 9.36, 19.79], [-3.24, 2.35, 19.8], [-2.05, 8.59, 21.69], [-2.09, 6.24, 21.71], [-4.34, 3.12, 21.71], [-4.31, 5.44, 21.72], [-3.26, 2.33, 23.61], [-3.14, 9.36, 23.63], [1.2, 6.24, 23.63], [-7.58, 5.47, 23.64], [-4.29, 5.45, 25.53], [-4.32, 3.09, 25.61], [-2.11, 6.26, 25.52], [-2.07, 8.59, 25.56], [-7.57, 5.51, 27.52], [-5.31, 6.26, 27.49], [-7.71, 3.18, 27.43], [-3.26, 2.32, 27.62], [-2.16, 8.63, 29.33], [-2.44, 6.33, 28.94], [-4.46, 3.23, 29.48], [-4.48, 5.53, 29.6], [-8.19, 5.56, 52.55], [-7.06, 3.21, 51.83], [-5.56, 5.28, 49.86], [-8.16, 5.59, 47.99], [-7.04, 3.23, 47.01], [-8.18, 5.57, 45.06], [-7.05, 3.22, 44.08], [-5.56, 5.3, 42.19], [-8.16, 5.59, 40.3], [-7.04, 3.23, 39.32], [-8.18, 5.57, 37.38], [-7.03, 3.24, 36.43], [-5.64, 5.33, 34.46], [-8.16, 5.74, 32.37], [-7.2, 3.22, 31.67], [-11.91, 8.23, 52.55], [-10.77, 5.88, 51.83], [-9.28, 7.96, 49.86], [-11.88, 8.26, 47.99], [-10.75, 5.91, 47.01], [-11.9, 8.25, 45.06], [-10.77, 5.89, 44.08], [-9.27, 7.97, 42.19], [-11.88, 8.26, 40.3], [-10.75, 5.91, 39.32], [-11.9, 8.25, 37.38], [-10.77, 5.92, 36.43], [-9.18, 7.92, 34.52], [-12.09, 8.52, 31.96], [-10.97, 5.92, 31.73], [-7.8, 10.02, 52.55], [-6.67, 7.66, 51.83], [-5.18, 9.74, 49.86], [-7.78, 10.05, 47.99], [-6.65, 7.69, 47.01], [-7.79, 10.03, 45.06], [-6.67, 7.67, 44.08], [-5.17, 9.75, 42.19], [-7.78, 10.05, 40.3], [-6.65, 7.69, 39.32], [-7.79, 10.03, 37.38], [-6.66, 7.68, 36.45], [-5.09, 9.89, 34.56], [-7.69, 10.06, 33.05], [-6.41, 7.85, 31.7], [-0.37, 4.67, 52.55], [0.76, 2.32, 51.83], [2.26, 4.39, 49.86], [-0.35, 4.7, 47.99], [0.78, 2.34, 47.01], [-0.36, 4.68, 45.06], [0.76, 2.33, 44.08], [2.26, 4.4, 42.19], [-0.35, 4.7, 40.3], [0.78, 2.34, 39.32], [-0.36, 4.68, 37.38], [0.77, 2.33, 36.4], [2.22, 4.39, 34.43], [-0.52, 4.82, 32.84], [0.29, 2.48, 31.78], [3.73, 6.45, 52.55], [-10.39, 10.34, 51.83], [-13.38, 6.17, 49.86], [3.75, 6.48, 47.99], [-10.37, 10.36, 47.01], [3.74, 6.46, 45.06], [-10.38, 10.35, 44.08], [-13.37, 6.19, 42.19], [3.75, 6.48, 40.3], [-10.37, 10.36, 39.32], [3.74, 6.46, 37.38], [-10.4, 10.33, 36.4], [-13.4, 6.2, 34.52], [3.96, 6.24, 32.61], [-9.85, 10.15, 31.38], [-4.09, 7.34, 52.55], [-2.96, 4.99, 51.83], [-1.46, 7.07, 49.86], [-4.06, 7.37, 47.99], [-2.94, 5.02, 47.01], [-4.08, 7.36, 45.06], [-2.95, 5.0, 44.08], [-1.46, 7.08, 42.19], [-4.06, 7.37, 40.3], [-2.94, 5.02, 39.32], [-4.08, 7.36, 37.38], [-2.96, 4.98, 36.4], [-1.44, 7.12, 34.57], [-4.04, 7.48, 33.07], [-3.07, 5.25, 31.78], [-4.47, 2.89, 52.55], [1.14, 6.77, 51.83], [-1.85, 2.61, 49.86], [-4.45, 2.92, 47.99], [1.16, 6.8, 47.01], [-4.46, 2.9, 45.06], [1.15, 6.78, 44.08], [-1.84, 2.62, 42.19], [-4.45, 2.92, 40.3], [1.16, 6.8, 39.32], [-4.46, 2.9, 37.38], [1.16, 6.78, 36.41], [-1.83, 2.52, 34.44], [-4.32, 2.75, 32.21], [1.35, 6.41, 31.59]], "relaxed_positions_A": [[-5.49, 8.64, 7.93], [-10.05, 9.51, 8.63], [-5.65, 6.55, 8.65], [-9.78, 11.82, 8.17], [-10.89, 5.44, 10.16], [-6.38, 9.32, 10.06], [-8.7, 6.24, 10.16], [-8.63, 8.58, 10.22], [-9.71, 11.7, 12.09], [-5.4, 6.23, 12.12], [-9.72, 9.37, 12.11], [-5.34, 8.59, 12.1], [-8.62, 8.59, 14.01], [-8.67, 6.24, 14.02], [-6.43, 9.36, 14.02], [-10.89, 5.44, 14.04], [-5.35, 8.56, 15.93], [-9.72, 9.36, 15.95], [-5.38, 6.24, 15.95], [-9.67, 11.71, 15.96], [-10.87, 5.47, 17.85], [-6.43, 9.36, 17.87], [-8.67, 6.24, 17.87], [-8.64, 8.56, 17.88], [-9.69, 11.68, 19.77], [-5.38, 6.24, 19.79], [-9.72, 9.36, 19.79], [-5.34, 8.59, 19.8], [-8.62, 8.59, 21.69], [-8.67, 6.24, 21.71], [-6.43, 9.36, 21.71], [-10.89, 5.44, 21.72], [-5.35, 8.56, 23.61], [-9.72, 9.36, 23.63], [-5.38, 6.24, 23.63], [-9.67, 11.71, 23.64], [-10.85, 5.46, 25.52], [-6.45, 9.36, 25.52], [-8.64, 6.24, 25.57], [-8.64, 8.56, 25.54], [-9.63, 11.65, 27.42], [-11.91, 6.23, 27.44], [-9.71, 9.32, 27.44], [-5.42, 8.6, 27.48], [-8.73, 8.73, 29.44], [-8.85, 6.35, 29.41], [-6.43, 9.36, 29.46], [-10.98, 5.41, 29.38], [-12.07, 8.64, 7.93], [-1.38, 3.27, 8.63], [-12.23, 6.55, 8.65], [-1.11, 5.59, 8.17], [2.27, 5.44, 10.16], [-12.96, 9.32, 10.06], [4.45, 6.24, 10.16], [0.05, 2.34, 10.22], [-1.04, 5.46, 12.09], [-11.98, 6.23, 12.12], [-1.04, 3.13, 12.11], [-11.92, 8.59, 12.1], [0.05, 2.35, 14.01], [-15.25, 6.24, 14.02], [2.24, 3.12, 14.02], [2.27, 5.44, 14.04], [-11.93, 8.56, 15.93], [-1.05, 3.12, 15.95], [-11.96, 6.24, 15.95], [-1.0, 5.47, 15.96], [2.29, 5.47, 17.85], [-13.01, 9.36, 17.87], [-15.25, 6.24, 17.87], [0.03, 2.33, 17.88], [-1.02, 5.44, 19.77], [-11.96, 6.24, 19.79], [-1.05, 3.12, 19.79], [-11.91, 8.59, 19.8], [0.05, 2.35, 21.69], [0.0, 0.0, 21.71], [-13.01, 9.36, 21.71], [2.27, 5.44, 21.72], [-11.93, 8.56, 23.61], [-1.05, 3.12, 23.63], [-11.96, 6.24, 23.63], [-1.0, 5.47, 23.64], [2.29, 5.46, 25.52], [-13.02, 9.35, 25.57], [-10.76, 12.47, 25.55], [0.01, 2.33, 25.56], [-1.0, 5.45, 27.41], [1.23, 6.21, 27.47], [-1.09, 3.12, 27.47], [-11.9, 8.56, 27.49], [0.08, 2.33, 29.31], [4.23, 6.28, 29.06], [-12.96, 9.35, 29.41], [2.16, 5.41, 29.44], [-3.4, 2.4, 7.93], [-7.96, 3.27, 8.63], [0.93, 6.55, 8.65], [-7.69, 5.59, 8.17], [-4.31, 5.44, 10.16], [-4.29, 3.08, 10.06], [-2.12, 6.24, 10.16], [-2.05, 8.58, 10.22], [-7.62, 5.46, 12.09], [1.18, 6.23, 12.12], [-7.62, 3.13, 12.11], [-3.25, 2.36, 12.1], [-2.05, 8.59, 14.01], [-2.09, 6.24, 14.02], [-4.34, 3.12, 14.02], [-4.31, 5.44, 14.04], [-3.26, 2.33, 15.93], [-3.14, 9.36, 15.95], [1.2, 6.24, 15.95], [-7.58, 5.47, 15.96], [-4.29, 5.47, 17.85], [-4.34, 3.12, 17.87], [-2.09, 6.24, 17.87], [-2.06, 8.56, 17.88], [-7.6, 5.44, 19.77], [1.2, 6.24, 19.79], [-3.14, 9.36, 19.79], [-3.24, 2.35, 19.8], [-2.05, 8.59, 21.69], [-2.09, 6.24, 21.71], [-4.34, 3.12, 21.71], [-4.31, 5.44, 21.72], [-3.26, 2.33, 23.61], [-3.14, 9.36, 23.63], [1.2, 6.24, 23.63], [-7.58, 5.47, 23.64], [-4.29, 5.46, 25.54], [-4.33, 3.1, 25.6], [-2.11, 6.26, 25.52], [-2.08, 8.59, 25.57], [-7.58, 5.5, 27.54], [-5.32, 6.26, 27.5], [-7.73, 3.16, 27.45], [-3.27, 2.32, 27.6], [-2.15, 8.62, 29.35], [-2.46, 6.33, 28.94], [-4.45, 3.22, 29.46], [-4.5, 5.52, 29.61], [-8.19, 5.55, 52.6], [-7.06, 3.19, 51.89], [-5.56, 5.27, 49.91], [-8.17, 5.58, 48.04], [-7.04, 3.22, 47.06], [-8.18, 5.56, 45.12], [-7.05, 3.2, 44.13], [-5.56, 5.28, 42.24], [-8.17, 5.58, 40.35], [-7.04, 3.22, 39.37], [-8.18, 5.56, 37.43], [-7.03, 3.22, 36.47], [-5.63, 5.31, 34.52], [-8.14, 5.74, 32.4], [-7.21, 3.21, 31.67], [-11.91, 8.22, 52.6], [-10.78, 5.87, 51.89], [-9.28, 7.94, 49.91], [-11.88, 8.25, 48.04], [-10.76, 5.89, 47.06], [-11.9, 8.23, 45.12], [-10.77, 5.88, 44.13], [-9.27, 7.95, 42.24], [-11.88, 8.25, 40.35], [-10.76, 5.89, 39.37], [-11.9, 8.23, 37.43], [-10.78, 5.91, 36.45], [-9.18, 7.92, 34.57], [-12.09, 8.53, 31.96], [-10.94, 5.94, 31.77], [-7.81, 10.0, 52.6], [-6.67, 7.65, 51.89], [-5.18, 9.72, 49.91], [-7.78, 10.03, 48.04], [-6.65, 7.67, 47.06], [-7.8, 10.01, 45.12], [-6.67, 7.66, 44.13], [-5.17, 9.74, 42.24], [-7.78, 10.03, 40.35], [-6.65, 7.67, 39.37], [-7.8, 10.01, 37.43], [-6.66, 7.67, 36.48], [-5.09, 9.88, 34.62], [-7.68, 10.04, 33.0], [-6.37, 7.81, 31.69], [-0.37, 4.66, 52.6], [0.76, 2.3, 51.89], [2.25, 4.38, 49.91], [-0.35, 4.69, 48.04], [0.78, 2.33, 47.06], [-0.36, 4.67, 45.12], [0.76, 2.31, 44.13], [2.26, 4.39, 42.24], [-0.35, 4.69, 40.35], [0.78, 2.33, 39.37], [-0.36, 4.67, 37.43], [0.77, 2.32, 36.44], [2.2, 4.39, 34.49], [-0.52, 4.8, 32.84], [0.27, 2.44, 31.78], [3.73, 6.44, 52.6], [-10.39, 10.32, 51.89], [-13.38, 6.16, 49.91], [3.75, 6.47, 48.04], [-10.37, 10.35, 47.06], [3.74, 6.45, 45.12], [-10.39, 10.33, 44.13], [-13.38, 6.17, 42.24], [3.75, 6.47, 40.35], [-10.37, 10.35, 39.37], [3.74, 6.45, 37.43], [-10.39, 10.32, 36.43], [-13.4, 6.19, 34.58], [3.92, 6.24, 32.69], [-9.89, 10.21, 31.37], [-4.09, 7.33, 52.6], [-2.96, 4.98, 51.89], [-1.46, 7.05, 49.91], [-4.06, 7.36, 48.04], [-2.94, 5.0, 47.06], [-4.08, 7.34, 45.12], [-2.95, 4.98, 44.13], [-1.46, 7.06, 42.24], [-4.06, 7.36, 40.35], [-2.94, 5.0, 39.37], [-4.08, 7.34, 37.43], [-2.96, 4.97, 36.44], [-1.43, 7.1, 34.61], [-4.04, 7.48, 33.09], [-3.08, 5.26, 31.78], [-4.47, 2.87, 52.6], [1.14, 6.76, 51.89], [-1.85, 2.6, 49.91], [-4.45, 2.9, 48.04], [1.16, 6.78, 47.06], [-4.46, 2.89, 45.12], [1.15, 6.77, 44.13], [-1.84, 2.61, 42.24], [-4.45, 2.9, 40.35], [1.16, 6.78, 39.37], [-4.46, 2.89, 37.43], [1.16, 6.77, 36.45], [-1.85, 2.54, 34.5], [-4.33, 2.75, 32.22], [1.33, 6.42, 31.6]], "largest_force_eV_per_A": 0.062}, "notes_on_the_results": {"warnings": ["The joined cell has next to no gap in r²SCAN, so the offsets depend on how the states there are filled."]}, "run_times": ["structure search with the learned potential PET-MAD and D3 (249 atoms): 527 s on 16 vCPUs (AMD EPYC).", "r²SCAN+rVV10 potentials and edges of a bulk crystal in our DFT code, 2 runs (5 to 8 atoms): 5 to 6 s each on 16 vCPUs (AMD EPYC, Intel Xeon).", "HSE06 band edges of a bulk crystal in our DFT code, 2 runs (5 to 8 atoms): 7 to 21 s each on 16 vCPUs (AMD EPYC).", "r²SCAN+rVV10 relaxation of a slab in our DFT code, 3 runs (105 to 249 atoms): 137 to 1,605 s each on 16 vCPUs (AMD EPYC, Intel Xeon).", "r²SCAN+rVV10 single point of a slab in our DFT code (249 atoms): 350 s on 60 vCPUs (AMD EPYC).", "r²SCAN+rVV10 single point of a slab in our DFT code, 2 runs (105 to 144 atoms): 133 to 158 s each on 16 vCPUs (AMD EPYC, Intel Xeon)."]}